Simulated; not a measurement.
{"solid": "Zn", "about": "An element, for the thermochemistry of conductors' atomic layer deposition. It was relaxed from a database's structure, with no shaking. No other forms were searched, so this needn't be the lowest or the usual one.", "method": "Plane-wave PAW DFT, with no Hubbard U or spin–orbit coupling. rev-vdW-DF2 made the structures, and the other functionals are single points on those. Each energy had a search for lower electronic states, and is extrapolated to no smearing. optB88-vdW is close kin to rev-vdW-DF2, so their agreement shows little, and RPBE has no dispersion, which leaves layered and molecular crystals strained or unbound. Every functional's thermal terms come from rev-vdW-DF2's harmonic phonons (by phonopy), at a fixed volume, with no electronic, magnetic or configurational entropy. Melting, sublimation and other changes of phase are ignored.", "in_rev-vdW-DF2": {"space_group": "P6_3/mmc (194)", "volume_in_Å³_an_atom": 14.94, "shortest_distances_in_Å": {"Zn–Zn": 2.643}, "structure": {"cell": {"a_Å": 2.643, "b_Å": 2.643, "c_Å": 4.94, "alpha": 90.0, "beta": 90.0, "gamma": 120.0}, "fractional_positions": "Zn 0.3333 0.6667 0.2500; Zn 0.6667 0.3333 0.7500"}, "phonons": {"atoms_in_the_supercell": 64, "highest_in_cm⁻¹_with_no_LO–TO_splitting": 212, "zero_point_energy_in_eV_an_atom": 0.021, "entropy_at_298_K_in_J/K_a_mole_of_formula_units": 42.9}}, "relaxed_in_each_other_functional": {"r²SCAN+rVV10": {"volume_changes_by_percent": -5.5}, "optB88-vdW": {"volume_changes_by_percent": 5.1}, "RPBE": {"volume_changes_by_percent": 6.0}}, "run_times": ["rev-vdW-DF2 relaxation of a crystal (2 atoms): 4 s on 16 vCPUs (AMD EPYC).", "rev-vdW-DF2 single point, with a search for lower electronic states (2 atoms): 6 s on 16 vCPUs (AMD EPYC).", "r²SCAN+rVV10 single point, with a search for lower electronic states (2 atoms): 7 s on 16 vCPUs (AMD EPYC).", "optB88-vdW single point, with a search for lower electronic states (2 atoms): 5 s on 16 vCPUs (AMD EPYC).", "RPBE single point, with a search for lower electronic states (2 atoms): 5 s on 16 vCPUs (AMD EPYC).", "rev-vdW-DF2 forces for phonopy's finite displacements, in the DFT code (64 atoms): 125 s on 16 vCPUs (AMD EPYC).", "r²SCAN+rVV10 relaxation of a crystal (2 atoms): 5 s on 16 vCPUs (AMD EPYC).", "optB88-vdW relaxation of a crystal (2 atoms): 7 s on 16 vCPUs (AMD EPYC).", "RPBE relaxation of a crystal (2 atoms): 5 s on 16 vCPUs (AMD EPYC)."]}